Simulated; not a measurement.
{"formula": "Na7NbP4", "space_group": "Pmn2_1", "property": "orbital make-up of the electronic states", "method": {"name": "r²SCAN, with Löwdin's projections of the states", "program": "our DFT code", "known_error": "In our tests on 61 crystals, our DFT code and VASP agreed within 0.05 eV on a centre and 1 point on a share nine times in ten, but another choice of orbitals often changes a share by 10 to 60% of itself, and typically moves a centre by 0.1 eV, or by 0.3 for an early metal's d and 0.7 for a metal's p."}, "notes": ["Our DFT code projects the states on free atoms' orbitals, made orthogonal by Löwdin's method, and our own script averages over energy, so counts and shares are approximate.", "A shell's centre is the mean energy of the middle 80% of its filled states, over all its element's atoms, and its marks are the means around their 10% and 90% points. Its count includes its share of the bonds, so a formally empty shell has one too.", "Energies are from the valence-band top, and states are counted down to −17 eV. A shell may have gaps between its marks, so its centre is a mean and needn't be a level. Weight in a distant band can pull a mark far out, and the centre too.", "The shares of the highest filled and the lowest empty state are means over any states that are degenerate with them. Those within 0.3 eV can differ, since a flatter band nearby can outweigh that state.", "The rest of the states lies in shells that aren't named, such as most elements' outer s, or in no orbital, as between the atoms. Most metals' empty p shells aren't projected on, so their neighbours' counts and shares take in part of that weight.", "The remaining notes are on the crystal's structure and ground state.", "The gap in r²SCAN is typically 20 to 30% too narrow, by our tests."], "structure": {"cell": {"a": 8.875, "b": 8.145, "c": 7.365}, "sites": [["Na", "2a", 0, 0.0718, 0], ["Na", "2a", 0, 0.3415, 0.3366], ["Na", "2a", 0, 0.9025, 0.4667], ["Na", "4b", 0.227, 0.1708, 0.6528], ["Na", "4b", 0.2447, 0.5637, 0.5148], ["Nb", "2a", 0, 0.6853, 0.8587], ["P", "2a", 0, 0.408, 0.7436], ["P", "2a", 0, 0.6622, 0.1817], ["P", "4b", 0.2233, 0.8358, 0.7658]], "relaxed_in": "r²SCAN", "starting_structure": "a guess, made by putting other elements into another crystal's structure, and relaxing or resizing it with learned potentials"}, "values": {"filled_shells": {"Nb 4d": {"electrons_per_atom": 4.1, "centre_eV": null, "lower_mark_eV": null, "upper_mark_eV": -1.4}, "P 3p": {"electrons_per_atom": 4.4, "centre_eV": -1.45, "lower_mark_eV": -2.6, "upper_mark_eV": -0.3}}, "shares_within_0.3_eV_of_the_valence_band_top_percent": {"P 3p": 95, "Nb 4d": 1, "the rest": 4}, "shares_within_0.3_eV_of_the_conduction_band_bottom_percent": {"Nb 4d": 55, "P 3p": 16, "the rest": 29}, "shares_of_the_highest_filled_state_percent": {"P 3p": 96, "Nb 4d": 1, "the rest": 3}, "shares_of_the_lowest_empty_state_percent": {"Nb 4d": 56, "P 3p": 12, "the rest": 32}}, "ground_state": {"method": "r²SCAN", "program": "our DFT code", "energy_above_hull_meV_per_atom": 0, "magnetic_order": "none"}, "notes_on_the_results": {"notes": ["Part of Nb 4d lies far down, among the s bands, which pull its lower mark down to −5.8 eV, and can pull its centre too, which comes out at −2.12 eV, so neither is given as a value."]}, "run_times": {"this_property": ["Our DFT code, r²SCAN single point with density of states (24 atoms, 36 k-points, 392-point k-mesh for the density of states): 78 s on 16 vCPUs (Intel Xeon)."]}}